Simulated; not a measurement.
{"material": "Fm-3m PbSe(100) on I-42d CuPN₂(101)", "family": "junctions of semiconductors and insulators", "design": {"substrate": "CuPN2", "film": "PbSe", "fit": 1}, "method": "One abrupt interface between two stoichiometric slabs in vacuum, at 0 K, with the film strained to the substrate. Indices are on the axes of each space group's standard setting. Each crystal was relaxed beforehand in r²SCAN+rVV10 in VASP. The learned potential PET-MAD ranked its faces and endings, and with D3 chose the arrangement, and but for magnetic metals and some other magnets set the film's thinning and inner displacements and each slab's far face, which DFT holds as they are. r²SCAN+rVV10 in our DFT code (PAW, 480 eV, dipole correction) relaxed up to 6 Å on each side of the interface, and the same atoms of each slab alone, for up to three pairs of endings. The values are those of the pair with the highest work of separation less the cost of its two cuts, which is the potential's less what the bare slabs gain in DFT. Band edges are those of the unstrained bulk crystals in HSE06, plus any spin–orbit shift, lined up by the atoms' potentials in each slab's middle, and followed to the interface along any field there. The spin–orbit shifts of PbSe are HSE06's own, on that build. They're how far the whole zone's edges move, against the mean potential, when the coupling is turned on. The spin–orbit shifts of CuPN₂ are from r²SCAN in VASP.", "check_against_measurements": {"summary": "The valence offsets were compared with published measurements on 103 pairs, whatever face was measured, and the conduction offsets on 40, many of them derived from measured gaps. They were 0.91 and 0.93 eV off (root mean square). Half of the valence offsets were within 0.38 eV, but 19 missed by over 1 eV, and the worst by 3.9 eV. Sorted afterwards, those with a face that is said to be made neutral by a partly filled plane, or with a warning of a field, did no better than predicting no change, and those with a gap of over 6 eV were about 1.2 eV off. The work and the dipole are unchecked. About a fifth of the library was added after this comparison: most of its magnets, ordered alloys and semimetals, every crystal of over 24 atoms, and those with Pr, Nd or a noble gas.", "properties": {"valence offset": {"bar": "missed, with a mean error in a change of 0.92 eV, against a bar of 0.35 and 1.76 for predicting no change", "least_change_taken_as_resolved": "0.95 eV"}, "conduction offset": {"bar": "missed, with a mean error in a change of 0.70 eV, against a bar of 0.35 and 1.42 for predicting no change", "least_change_taken_as_resolved": "0.95 eV"}}}, "known_limit": "Our DFT code often warns that a k-mesh, which is shifted off Γ, lacks the crystal's symmetry. For 107 bulk crystals with that warning, the HSE06 gaps were within 0.1 eV of VASP's. Its effect on the slabs is untested.", "warnings": ["Nothing tests how far the two crystals would react in time, or whether this interface could be grown. Other faces, endings or oxygen contents can give very different values."], "caution": "Some of these results are doubtful; see the notes after them.", "substrate": {"formula": "CuPN2", "space_group": "I-42d", "lattice_lengths_A": [4.45, 4.45, 7.667], "face": "(101)", "cells_in_the_ending": 2, "outer_planes_before_relaxing": "Cu, N at 0.5 Å, Cu at 1.0 Å, P₂N₂ at 1.8 Å", "on_the_relaxed_bare_face": "each element's outermost atom lies at a depth of 0.0 Å for Cu, 0.2 Å for N and 1.5 Å for P", "hse06_gap_eV": 3.29, "r2scan_rvv10_gap_without_spin_orbit_coupling_eV": 2.12, "spin_orbit_coupling_included": true, "bare_ionisation_energy_eV": 6.27, "bare_electron_affinity_eV": 2.98}, "film": {"formula": "PbSe", "space_group": "Fm-3m", "lattice_lengths_A": [6.145, 6.145, 6.145], "face": "(100)", "cells_in_the_ending": 1, "outer_planes_before_relaxing": "PbSe, PbSe at 3.1 Å", "on_the_relaxed_bare_face": "each element's outermost atom lies at a depth of 0.0 Å for Se and 0.0 Å for Pb", "note": "The lattice lengths are the unstrained crystal's, and the bare levels the strained film's.", "hse06_gap_eV": 0.15, "r2scan_rvv10_gap_without_spin_orbit_coupling_eV": 0.57, "spin_orbit_coupling_included": true, "bare_ionisation_energy_eV": 4.54, "bare_electron_affinity_eV": 4.39}, "fit": "2 cells of PbSe(100) on 2 of CuPN₂(101), with [011] along [010], in 39.4 Å² and 112 atoms; the film is strained by +2.4% and +2.0% in the plane and −0.4% along its normal", "values": {"valence_offset_eV": 1.51, "conduction_offset_eV": -1.62, "work_of_separation_J_per_m2": 1.21, "shortest_distance_across_A": 2.25, "interface_dipole_eV": -0.21, "alignment": "straddling (type I), with the lower conduction edge in PbSe and the higher valence edge in PbSe"}, "standard_errors": {}, "definitions": {"valence_offset_eV": "The film's valence edge less the substrate's.", "conduction_offset_eV": "The film's conduction edge less the substrate's.", "work_of_separation_J_per_m2": "The energy to part the interface into two relaxed slabs, with the film still strained.", "shortest_distance_across_A": "The shortest distance between an atom of the substrate and one of the film.", "interface_dipole_eV": "How far joining raises the film's levels against the substrate's, from where a common vacuum level puts them."}, "search": ["the learned potential PET-MAD, with D3's dispersion, relaxed 32 placings, and has a work of separation of 1.44 J/m² for this one", "CuPN₂(101) is made neutral by a partly filled outer plane, and ends, before relaxing and in 2 cells of its face, in Cu, N at 0.5 Å, Cu at 1.0 Å, P₂N₂ at 1.8 Å", "PbSe ends, before relaxing and in one cell of its face, in PbSe, PbSe at 3.1 Å"], "other_endings": [], "bonding": "shortest distance across 2.25 Å (Se–Cu, the film's atom first); contacts within 1.17 times their covalent radii and 0.7 Å of both atoms' shortest: Se–Cu 5.1 per nm² at 2.25–2.43 Å, Pb–N 2.5 per nm² at 2.42 Å", "structure": {"cell_A": [[4.45, 0.0, 0.0], [0.0, 8.865, 0.0], [0.0, 0.0, 56.0]], "symbols": "Cu N Cu N N P P N N P P N N Cu Cu N N Cu Cu N N P P N N P P N N Cu Cu N N Cu Cu N N P P N N P P N N Cu Cu N N Cu Cu N N P P N N P P N N Cu Cu N N Cu Cu N N P P N N P P N N Cu N Cu Pb Se Pb Se Pb Se Pb Se Pb Se Pb Se Pb Se Pb Se Pb Se Pb Se Pb Se Pb Se Pb Se Pb Se Pb Se Pb Se", "substrate_atoms": 80, "positions_from_the_learned_potential_A": [[0.01, 6.99, 6.58], [1.55, 8.02, 6.69], [0.22, 0.45, 7.39], [3.31, 6.46, 8.03], [1.12, 2.1, 8.0], [2.21, 7.7, 8.1], [4.42, 3.33, 8.0], [0.75, 4.66, 8.69], [3.01, 0.25, 8.63], [0.01, 6.03, 9.1], [2.24, 1.66, 9.08], [1.13, 7.24, 9.34], [3.36, 2.83, 9.34], [0.01, 8.81, 10.03], [2.23, 4.38, 9.98], [3.68, 5.77, 10.57], [1.47, 1.33, 10.55], [2.22, 7.14, 11.03], [4.43, 2.68, 11.02], [3.34, 8.71, 11.83], [1.11, 4.27, 11.82], [2.22, 1.05, 11.97], [4.45, 5.48, 11.97], [0.74, 6.87, 12.47], [2.96, 2.43, 12.47], [0.0, 8.25, 12.95], [2.22, 3.82, 12.95], [1.11, 0.59, 13.11], [3.34, 5.02, 13.11], [0.0, 2.16, 13.91], [2.22, 6.6, 13.91], [3.71, 7.98, 14.39], [1.49, 3.55, 14.39], [2.22, 0.51, 14.87], [0.0, 4.94, 14.87], [3.34, 2.08, 15.68], [1.11, 6.51, 15.68], [2.22, 3.28, 15.84], [0.0, 7.71, 15.84], [0.74, 0.24, 16.32], [2.96, 4.67, 16.32], [0.0, 1.62, 16.8], [2.22, 6.06, 16.8], [1.11, 2.82, 16.95], [3.34, 7.25, 16.95], [0.0, 4.4, 17.76], [2.22, 8.83, 17.76], [3.71, 1.35, 18.24], [1.49, 5.78, 18.24], [2.22, 2.74, 18.72], [0.0, 7.17, 18.72], [3.34, 4.32, 19.53], [1.11, 8.75, 19.53], [2.22, 5.51, 19.69], [0.0, 1.08, 19.69], [0.74, 2.47, 20.17], [2.96, 6.9, 20.17], [4.44, 3.86, 20.66], [2.22, 8.29, 20.66], [1.12, 5.06, 20.81], [3.34, 0.63, 20.81], [0.02, 6.63, 21.57], [2.23, 2.2, 21.61], [3.69, 3.58, 22.09], [1.46, 8.01, 22.06], [2.22, 4.94, 22.63], [4.43, 0.51, 22.66], [3.37, 6.53, 23.24], [1.11, 2.07, 23.29], [2.23, 7.72, 23.52], [4.45, 3.26, 23.55], [0.78, 4.64, 24.03], [2.95, 0.22, 24.0], [4.43, 6.07, 24.47], [2.17, 1.59, 24.55], [1.12, 7.24, 24.59], [3.34, 2.79, 24.64], [2.37, 4.33, 25.54], [3.63, 5.83, 25.81], [2.23, 7.08, 26.27], [1.91, 3.63, 49.39], [4.13, 5.82, 49.42], [4.13, 5.84, 46.55], [1.9, 3.61, 46.53], [1.91, 3.62, 43.33], [4.14, 5.84, 43.33], [4.14, 5.84, 40.27], [1.91, 3.62, 40.27], [1.91, 3.62, 37.21], [4.14, 5.84, 37.21], [4.14, 5.84, 34.15], [1.91, 3.62, 34.15], [2.04, 3.52, 31.0], [4.08, 5.84, 31.22], [4.45, 5.87, 28.04], [1.98, 3.71, 27.89], [1.91, 8.06, 49.39], [4.13, 1.39, 49.42], [4.13, 1.41, 46.55], [1.9, 8.05, 46.53], [1.91, 8.06, 43.33], [4.14, 1.41, 43.33], [4.14, 1.41, 40.27], [1.91, 8.06, 40.27], [1.91, 8.06, 37.21], [4.14, 1.41, 37.21], [4.14, 1.41, 34.15], [1.91, 8.06, 34.15], [2.04, 8.06, 31.07], [4.11, 1.42, 31.18], [0.41, 1.51, 26.95], [2.02, 8.33, 28.13]], "relaxed_positions_A": [[0.01, 6.99, 6.58], [1.55, 8.02, 6.69], [0.22, 0.45, 7.39], [3.31, 6.46, 8.03], [1.12, 2.1, 8.0], [2.21, 7.7, 8.1], [4.42, 3.33, 8.0], [0.75, 4.66, 8.69], [3.01, 0.25, 8.63], [0.01, 6.03, 9.1], [2.24, 1.66, 9.08], [1.13, 7.24, 9.34], [3.36, 2.83, 9.34], [0.01, 8.81, 10.03], [2.23, 4.38, 9.98], [3.68, 5.77, 10.57], [1.47, 1.33, 10.55], [2.22, 7.14, 11.03], [4.43, 2.68, 11.02], [3.34, 8.71, 11.83], [1.11, 4.27, 11.82], [2.22, 1.05, 11.97], [4.45, 5.48, 11.97], [0.74, 6.87, 12.47], [2.96, 2.43, 12.47], [0.0, 8.25, 12.95], [2.22, 3.82, 12.95], [1.11, 0.59, 13.11], [3.34, 5.02, 13.11], [0.0, 2.16, 13.91], [2.22, 6.6, 13.91], [3.71, 7.98, 14.39], [1.49, 3.55, 14.39], [2.22, 0.51, 14.87], [0.0, 4.94, 14.87], [3.34, 2.08, 15.68], [1.11, 6.51, 15.68], [2.22, 3.28, 15.84], [0.0, 7.71, 15.84], [0.74, 0.24, 16.32], [2.96, 4.67, 16.32], [0.0, 1.62, 16.8], [2.22, 6.06, 16.8], [1.11, 2.82, 16.95], [3.34, 7.25, 16.95], [0.0, 4.4, 17.76], [2.22, 8.83, 17.76], [3.71, 1.35, 18.24], [1.49, 5.78, 18.24], [2.22, 2.74, 18.72], [0.0, 7.17, 18.72], [3.34, 4.32, 19.53], [1.11, 8.75, 19.53], [2.22, 5.51, 19.69], [0.0, 1.08, 19.69], [0.74, 2.47, 20.17], [2.96, 6.9, 20.17], [4.44, 3.86, 20.66], [2.22, 8.29, 20.66], [1.12, 5.05, 20.82], [3.34, 0.63, 20.82], [0.01, 6.63, 21.6], [2.22, 2.21, 21.63], [3.7, 3.59, 22.1], [1.47, 8.02, 22.08], [2.21, 4.94, 22.64], [4.42, 0.54, 22.65], [3.37, 6.54, 23.27], [1.12, 2.1, 23.32], [2.23, 7.73, 23.53], [4.44, 3.28, 23.57], [0.76, 4.66, 24.06], [2.96, 0.24, 24.01], [4.44, 6.09, 24.5], [2.18, 1.61, 24.58], [1.13, 7.25, 24.61], [3.34, 2.81, 24.66], [2.37, 4.34, 25.62], [3.63, 5.87, 25.85], [2.25, 7.13, 26.29], [1.9, 3.58, 49.42], [4.13, 5.77, 49.45], [4.13, 5.79, 46.58], [1.9, 3.56, 46.56], [1.91, 3.57, 43.36], [4.13, 5.79, 43.36], [4.13, 5.79, 40.3], [1.91, 3.57, 40.3], [1.91, 3.57, 37.24], [4.13, 5.79, 37.24], [4.13, 5.79, 34.18], [1.91, 3.57, 34.18], [2.03, 3.51, 31.16], [4.05, 5.78, 31.22], [4.49, 5.87, 28.12], [1.99, 3.68, 27.92], [1.9, 8.01, 49.42], [4.13, 1.34, 49.45], [4.13, 1.36, 46.58], [1.9, 8.0, 46.56], [1.91, 8.01, 43.36], [4.13, 1.36, 43.36], [4.13, 1.36, 40.3], [1.91, 8.01, 40.3], [1.91, 8.01, 37.24], [4.13, 1.36, 37.24], [4.13, 1.36, 34.18], [1.91, 8.01, 34.18], [2.03, 8.07, 31.21], [4.11, 1.37, 31.16], [0.39, 1.53, 27.0], [1.97, 8.34, 28.17]], "largest_force_eV_per_A": 0.026}, "notes_on_the_results": {"warnings": ["Alone, the slab of CuPN₂ has states deep in its gap, as a face that isn't fully reconstructed does. Its bare levels, the dipole and the work may therefore be far from a real surface's, and so may the line-up where the crystals hardly bond.", "Spin–orbit coupling may close or invert PbSe's gap, so its edges may be out by a few tenths of an eV.", "The joined cell has next to no gap in r²SCAN, so the offsets depend on how the states there are filled.", "The joined cell has rearranged, moving an atom of Pb in PbSe by 1.3 Å, and another search could end elsewhere.", "The comparison with measurements had no search of the whole zone, and took every spin–orbit shift from r²SCAN, so it doesn't test how the edges of PbSe are found here."]}, "run_times": ["structure search with the learned potential PET-MAD and D3 (112 atoms): 200 s on 16 vCPUs (AMD EPYC).", "r²SCAN+rVV10 potentials and edges of a bulk crystal in our DFT code, 2 runs (2 to 8 atoms): 4 to 6 s each on 16 vCPUs (AMD EPYC).", "HSE06 band edges of a bulk crystal in our DFT code, 2 runs (2 to 8 atoms): 6 to 8 s each on 16 vCPUs (AMD EPYC).", "r²SCAN+rVV10 relaxation of a slab in our DFT code, 3 runs (32 to 112 atoms): 31 to 374 s each on 16 vCPUs (Intel Xeon).", "r²SCAN+rVV10 single point of a slab in our DFT code, 3 runs (32 to 112 atoms): 74 to 265 s each on 16 vCPUs (Intel Xeon).", "HSE06 band edges of CuPN₂, at listed points and over the zone, in our DFT code (8 atoms): 13 s on 16 vCPUs (AMD EPYC).", "HSE06 band edges of PbSe, at listed points and over the zone, in our DFT code (2 atoms): 9 s on 16 vCPUs (Intel Xeon).", "HSE06 band edges of PbSe over the zone, without and with spin–orbit coupling, each started from r²SCAN, in our DFT code (2 atoms): 41 s on 16 vCPUs (Intel Xeon)."]}